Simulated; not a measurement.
{"formula": "CaHg4F10", "space_group": "I4/m", "property": "band gap", "method": {"name": "HSE06, without phonons or spin–orbit coupling, but for the values that name the coupling", "program": "dft", "known_error": "In our tests on 150 semiconductors to which it gave 1 to 4 eV, HSE06 missed the measured gap by 0.3 eV on average, and was up to about 1 eV too narrow in ionic ones."}, "notes": ["The change that spin–orbit coupling makes to the gap is from HSE06 made self-consistent with it.", "In our tests on 16 gaps under 4 eV, HSE06 with the coupling was 0.2 eV narrower than measured on average, and it can be 1 eV narrower in an ionic crystal."], "values": {"band_gap_eV": 3.52, "gap_type": "direct", "valence_top_at": "Γ", "conduction_bottom_at": "Γ", "least_direct_gap_eV": 3.52, "band_gap_with_spin_orbit_eV": 3.22, "least_direct_gap_with_spin_orbit_eV": 3.22}, "structure": {"cell": {"a": 8.741, "c": 5.529}, "sites": [["Ca", "2a", 0, 0, 0], ["Hg", "8h", 0.2006, 0.3997, 0], ["F", "4d", 0, 0.5, 0.25], ["F", "16i", 0.0988, 0.197, 0.2464]], "relaxed_in": "r²SCAN", "starting_structure": "a guess, made by putting other elements into another crystal's structure, and relaxing or resizing it with learned potentials"}, "ground_state": {"method": "r²SCAN", "program": "dft", "energy_above_hull_meV_per_atom": 0, "band_gap_eV": 2.14, "band_gap_with_spin_orbit_eV": 1.83, "magnetic_order": "none"}, "run_times": {"this_property": ["HSE06 single point with band energies (15 atoms, 45 k-points, bands at 4 k-points): 19 s on 16 vCPUs (Intel Xeon).", "HSE06 single point (15 atoms, 3×3×3 k-mesh): 9 s on 16 vCPUs (Intel Xeon).", "HSE06+SOC single point (15 atoms, 3×3×3 k-mesh): 80 s on 16 vCPUs (Intel Xeon).", "Together these used 29 vCPU-minutes."]}}